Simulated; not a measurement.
{"formula": "Y4Ge3Si", "space_group": "Pmm2", "property": "orbital make-up of the electronic states", "method": {"name": "r²SCAN, with Löwdin's projections of the states", "program": "our DFT code", "known_error": "In our tests on 61 crystals, our DFT code and VASP agreed within 0.05 eV on a centre and 1 point on a share nine times in ten, but another choice of orbitals often changes a share by 10 to 60% of itself, and typically moves a centre by 0.1 eV, or by 0.3 for an early metal's d and 0.7 for a metal's p."}, "notes": ["Our DFT code projects the states on free atoms' orbitals, made orthogonal by Löwdin's method, and our own script averages over energy, so counts and shares are approximate.", "A shell's centre is the mean energy of the middle 80% of its filled states, over all its element's atoms, and its marks are the means around their 10% and 90% points. Its count includes its share of the bonds, so a formally empty shell has one too.", "Energies are from the Fermi level, and states are counted down to −17 eV. A shell may have gaps between its marks, so its centre is a mean and needn't be a level. Weight in a distant band can pull a mark far out, and the centre too.", "Densities of states are of both spins, and are converged to about 5%, except beside narrow peaks and in dips. Those at the Fermi level are averaged over about 0.1 eV, so beside a steep edge they take in its tail.", "The rest of the states lies in shells that aren't named, such as most elements' outer s, or in no orbital, as between the atoms. Most metals' empty p shells aren't projected on, so their neighbours' counts and shares take in part of that weight.", "The d shell of Y is wide enough to take in part of the neighbours' states, so its weight in the filled states and at the Fermi level can be too high."], "values": {"filled_shells": {"Y 4d": {"electrons_per_atom": 2.2, "centre_eV": -2.14, "lower_mark_eV": -7.1, "upper_mark_eV": -0.3}, "Ge 4s": {"electrons_per_atom": 1.3, "centre_eV": -8.89, "lower_mark_eV": -10.8, "upper_mark_eV": -5.7}, "Ge 4p": {"electrons_per_atom": 2.9, "centre_eV": -2.87, "lower_mark_eV": -6.0, "upper_mark_eV": -1.3}, "Si 3p": {"electrons_per_atom": 2.9, "centre_eV": -2.86, "lower_mark_eV": -6.1, "upper_mark_eV": -1.2}}, "states_at_the_fermi_level_per_eV_per_atom": 0.44, "mean_states_per_eV_per_atom_in_ranges_from_the_fermi_level": {"−1.5 to 0 eV": 0.44, "−0.3 to 0 eV": 0.48, "0 to 0.3 eV": 0.46, "0 to 1.5 eV": 0.45}, "shares_at_the_fermi_level_percent": {"Y 4d": 75, "Ge 4p": 15, "Si 3p": 5, "the rest": 5}, "states_at_the_fermi_level_per_eV_per_atom_of_its_element": {"Y 4d": 0.66, "Ge 4s": 0.005, "Ge 4p": 0.17, "Si 3p": 0.17}}, "structure": {"cell": {"a": 3.918, "b": 4.293, "c": 10.683}, "sites": [["Y", "1a", 0, 0, 0], ["Y", "1b", 0, 0.5, 0.4993], ["Y", "1c", 0.5, 0, 0.2762], ["Y", "1d", 0.5, 0.5, 0.7795], ["Ge", "1a", 0, 0, 0.7223], ["Ge", "1b", 0, 0.5, 0.2184], ["Ge", "1c", 0.5, 0, 0.5539], ["Si", "1d", 0.5, 0.5, 0.0582]], "relaxed_in": "r²SCAN", "starting_structure": "a guess, made by putting other elements into another crystal's structure, and relaxing or resizing it with learned potentials"}, "ground_state": {"method": "r²SCAN", "program": "our DFT code", "energy_above_hull_meV_per_atom": 5, "magnetic_order": "none"}, "notes_on_the_results": {"notes": ["Within 1.5 eV of the Fermi level the density of states, per eV and atom and averaged over about 0.1 eV, is highest (0.63) at −0.70 eV. Within 1.5 eV of the Fermi level it is lowest (0.21) at −1.40 eV."]}, "run_times": {"this_property": ["Our DFT code, r²SCAN single point with density of states (8 atoms, 288 k-points, 1,530-point k-mesh for the density of states): 33 s on 16 vCPUs (AMD EPYC)."]}}